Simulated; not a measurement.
{"formula": "Ti(AsO4)F", "space_group": "C2/c", "property": "surface energy and band edges", "of": {"face": "(1 1 -1)", "termination": "half a plane of O, with As at 1.66 Å, O at 2.01 Å, half a plane of O at 2.22 Å and O at 2.41 Å beneath it as cut"}, "method": {"name": "r²SCAN on a slab", "program": "dft"}, "notes": ["The cut isn't flat, but goes round some atoms.", "The cut breaks 5.4 Ti–O (1.92 Å) bonds per nm², for the two new faces together.", "The slab is bare and stoichiometric. A learned potential (PET-OMat) chose its cut and starting positions, from which r²SCAN relaxed it, with its middle held.", "The remaining notes are on the crystal's structure and ground state.", "In a wide-gap oxide of Ti, V, Nb, Ta, Mo or W, the gap in r²SCAN is typically 0 to 15% below the measured edge of absorption, by our tests."], "caution": "Some of these results are doubtful; see the notes after them.", "structure": {"cell": {"a": 7.58, "b": 7.289, "c": 7.474, "beta": 119.65}, "sites": [["Ti", "4c", 0.25, 0.25, 0], ["As", "4e", 0, 0.1342, 0.25], ["O", "8f", 0.1156, 0.2702, 0.1589], ["O", "8f", 0.1716, -0.0007, 0.9412], ["F", "4e", 0, 0.6797, 0.25]], "relaxed_in": "r²SCAN", "starting_structure": "a guess, made by putting other elements into another crystal's structure, and relaxing or resizing it with learned potentials", "slab": {"atoms": 70, "thickness_A": 24.3, "surface_cell": {"a": 5.26, "b": 7.45, "gamma": 70.7}}}, "values": {"surface_energy_J_per_m2": null, "ionisation_energy_eV": null, "electron_affinity_eV": null}, "ground_state": {"method": "r²SCAN", "program": "dft", "energy_above_hull_meV_per_atom": 0, "magnetic_order": "none"}, "notes_on_the_results": {"notes": ["More than 3.5 Å below the face, neighbouring atoms move 0.5 Å against each other as the slab relaxes, so it may no longer be a piece of this crystal. So its figures are unreliable, and none is given as a value."], "on_the_method": {"known_error": "None applies, since it gives no value."}}, "run_times": {"this_property": ["The learned potential PET-OMat, first guess at the structure, which DFT may not use (14 atoms): 10 s on 4 vCPUs (AMD EPYC).", "The learned potential PET-OMat, screening and relaxations of candidate slabs, 4 runs (at most 128 atoms): from 2.7 min (1 face) to 16 min (13 faces) on 16 vCPUs (AMD EPYC), summing to 28 min.", "r²SCAN relaxation in a fixed cell, 6 runs (cell with vacuum): from 36 s (56 atoms, 8 k-points, 9 steps) to 99 s (126 atoms, 6 k-points, 8 steps) on 16 vCPUs, summing to 6.2 min.", "r²SCAN single point, 11 runs: from 14 s (56 atoms, 6 k-points, cell with vacuum) to 3.9 min (70 atoms, 88 k-points, cell with vacuum) on 16 vCPUs (AMD EPYC), summing to 8.8 min.", "r²SCAN single point, 4 runs (14 atoms): from 10 s to 18 s (both of those: 60 k-points) on 4 vCPUs, summing to 61 s.", "r²SCAN single point with band energies, 3 runs (cell with vacuum): from 61 s (70 atoms, 12 k-points, bands at 29 k-points) to 2.4 min (126 atoms, 6 k-points, bands at 17 k-points) on 16 vCPUs (AMD EPYC), summing to 4.7 min.", "r²SCAN single point with band energies, 2 runs (14 atoms, bands at 1 k-point): 8 s (45 k-points) and 13 s (32 k-points) on 4 vCPUs.", "HSE06 single point with band energies (14 atoms, 32 k-points, bands at 2 k-points): 14 s on 16 vCPUs (AMD EPYC).", "HSE06 single point, 2 runs (cell with vacuum): 72 s (84 atoms, 2 k-points) and 93 s (56 atoms, 6 k-points) on 16 vCPUs (AMD EPYC).", "Together these used 14 vCPU-hours.", "These runs were for 4 cuts of its faces together."]}}